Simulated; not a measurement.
{"material": "amorphous As₄₅Te₅₅", "family": "chalcogenide glasses", "design": {"Ge": 0, "As": 45, "Sb": 0, "Si": 0, "Ga": 0, "chalcogens": {"Te": 100}}, "nominal_atomic_percent": {"As": 45, "Te": 55.0}, "method": "One small cell of this glass, which a learned potential quenched from the melt. r²SCAN-D3 in the DFT code relaxed the atoms without spin, in a cell whose volume the potential had set, and HSE06 was run on the result. A gap lies between a cell's highest filled and lowest empty levels at Γ. The gap without tail states leaves about four orbitals per hundred atoms out of each band. The formation energy is from the elements' crystals, with no correction. The quench is many orders of magnitude faster than any real melt's, and the glass has no hydrogen or pores, so a deposited film may be denser or lighter. This composition may crystallise or unmix when it is really melted. In tests r²SCAN-D3 lowered the potential's resting cells by 20 to 75 meV/atom, so the potential's structures are approximate.", "check_against_measurements": "None of these values has been checked against measurements.", "atoms_in_the_cell": {"As": 36, "Te": 44}, "shows_crystalline_order": false, "formation_energy_ev_per_atom": 0.104, "r2scan_gap_ev": 0.825, "r2scan_gap_without_tail_states_ev": 1.089, "hse06_gap_ev": 1.133, "hse06_gap_without_tail_states_ev": 1.444, "relaxation": {"converged": true, "steps": 12, "energy_change_ev": -1.875, "largest_force_left_ev_per_angstrom": 0.049}, "structure_from_the_learned_potential": {"cubic_cell_side_angstrom": 13.676, "positions_angstrom": {"As": [[2.867, 12.204, 0.759], [8.948, 2.447, 12.695], [9.68, 9.969, 13.061], [2.115, 6.475, 4.048], [9.096, 4.195, 5.88], [6.315, 4.323, 0.77], [5.772, 12.055, 5.777], [1.755, 13.238, 8.27], [13.548, 1.174, 0.386], [7.02, 12.062, 1.982], [2.025, 7.566, 12.197], [1.728, 9.641, 5.566], [1.324, 1.246, 6.466], [12.295, 9.943, 10.827], [3.289, 1.017, 9.587], [8.692, 4.499, 9.052], [5.116, 1.478, 7.92], [12.707, 4.962, 4.975], [8.993, 12.595, 7.091], [11.88, 6.836, 6.395], [13.425, 6.614, 3.237], [3.598, 13.239, 2.912], [0.587, 11.867, 1.681], [10.678, 4.072, 3.886], [10.476, 11.046, 9.48], [5.093, 4.752, 5.555], [2.861, 8.805, 3.516], [2.634, 3.947, 0.128], [6.898, 10.057, 8.478], [11.408, 10.085, 7.383], [7.112, 3.798, 4.396], [13.043, 4.941, 0.385], [12.569, 8.499, 4.623], [5.137, 11.355, 3.501], [7.818, 2.39, 1.253], [7.782, 10.586, 6.189]], "Te": [[4.771, 12.758, 10.658], [7.256, 5.852, 2.7], [5.939, 0.541, 0.896], [1.315, 12.455, 4.149], [3.814, 1.543, 5.637], [9.011, 13.298, 3.292], [5.399, 9.798, 0.309], [10.46, 5.13, 0.956], [12.987, 3.034, 12.24], [8.974, 1.855, 9.133], [3.112, 10.524, 10.645], [7.812, 0.771, 5.491], [11.753, 1.663, 3.742], [9.273, 6.815, 5.927], [13.242, 0.115, 9.685], [5.711, 7.663, 8.299], [10.264, 8.84, 3.351], [0.031, 9.686, 8.613], [10.303, 0.191, 13.12], [2.953, 6.5, 0.744], [5.139, 8.742, 11.354], [11.247, 5.014, 9.595], [8.355, 12.107, 12.218], [13.083, 7.136, 12.544], [2.329, 0.77, 13.183], [10.873, 10.909, 1.569], [7.032, 1.518, 11.092], [4.234, 3.473, 2.165], [1.061, 9.274, 1.654], [12.096, 2.941, 7.859], [1.752, 7.117, 6.567], [11.437, 12.338, 6.062], [8.962, 8.934, 9.688], [13.581, 12.03, 11.814], [5.763, 7.33, 5.526], [7.549, 5.218, 11.351], [2.312, 5.716, 10.339], [0.482, 2.562, 2.594], [5.427, 4.133, 8.095], [7.811, 8.454, 0.539], [3.781, 10.668, 6.955], [9.945, 6.478, 12.13], [4.127, 4.042, 11.588], [1.152, 3.484, 7.889]]}}, "structure_relaxed_by_dft": {"cubic_cell_side_angstrom": 13.676, "positions_angstrom": {"As": [[2.977, 12.388, 0.854], [8.945, 2.394, 12.626], [9.71, 9.723, 13.332], [2.141, 6.483, 3.915], [9.35, 4.246, 5.765], [6.331, 4.305, 0.827], [5.862, 12.129, 5.657], [1.368, 13.398, 8.2], [13.533, 1.096, 0.543], [7.208, 11.959, 1.73], [1.647, 7.681, 12.321], [1.914, 9.693, 5.558], [1.136, 1.48, 6.466], [12.506, 9.819, 10.674], [2.884, 1.099, 9.607], [8.652, 4.558, 8.949], [4.86, 1.536, 8.123], [12.858, 4.975, 4.97], [9.145, 12.568, 7.005], [12.142, 6.886, 6.41], [13.465, 6.585, 3.179], [4.029, 13.428, 2.86], [0.819, 12.041, 2.025], [10.839, 4.18, 3.779], [10.669, 10.925, 9.382], [5.188, 4.687, 5.619], [2.938, 8.811, 3.472], [2.49, 4.15, 0.047], [6.946, 10.113, 8.413], [11.67, 10.018, 7.272], [7.237, 3.722, 4.548], [12.802, 4.863, 0.572], [12.69, 8.486, 4.571], [5.357, 11.404, 3.326], [7.853, 2.311, 1.204], [7.813, 10.601, 6.091]], "Te": [[4.456, 12.765, 10.497], [7.137, 5.765, 2.877], [6.078, 0.47, 0.618], [1.95, 12.442, 4.363], [3.68, 1.41, 5.811], [9.249, 12.776, 3.092], [5.364, 9.866, 13.617], [10.195, 5.25, 0.935], [12.738, 2.917, 12.425], [8.625, 1.881, 8.854], [2.805, 10.541, 11.074], [8.318, 0.745, 5.309], [11.663, 1.685, 3.817], [9.386, 6.859, 5.939], [12.968, 0.329, 9.791], [5.905, 7.666, 8.334], [10.27, 8.643, 3.535], [0.318, 9.832, 8.502], [10.488, 0.267, 12.84], [3.02, 6.675, 0.615], [4.924, 8.601, 11.122], [11.147, 4.949, 9.957], [8.736, 11.856, 12.168], [12.802, 7.21, 13.002], [2.205, 0.816, 13.134], [11.091, 10.709, 1.61], [7.093, 1.295, 11.096], [4.136, 3.351, 1.89], [0.962, 9.453, 1.823], [12.183, 2.855, 8.089], [1.729, 7.109, 6.479], [11.601, 12.353, 6.028], [9.083, 8.86, 9.352], [13.633, 11.928, 11.769], [5.572, 7.33, 5.581], [7.371, 5.254, 11.121], [1.592, 5.641, 10.627], [0.461, 2.347, 2.778], [5.145, 4.24, 8.274], [7.528, 8.58, 0.962], [3.958, 10.748, 6.93], [9.66, 6.55, 12.036], [3.797, 4.218, 11.395], [1.205, 3.625, 7.981]]}}, "run_times": ["a learned potential's quench at 0.5 K/ps in LAMMPS, 4 melts to a run, 4 runs (400 atoms): 4,947 to 4,981 s each on 4 vCPUs (Intel Xeon).", "a learned potential's quench of 6 small cells in LAMMPS (80 atoms): 234 s on 4 vCPUs (AMD EPYC).", "r²SCAN-D3 relaxation, 6 runs (80 atoms): 118 to 449 s each on 16 vCPUs (AMD EPYC, Intel Xeon).", "r²SCAN-D3 single point, 6 runs (80 atoms): 11 to 20 s each on 16 vCPUs (AMD EPYC, Intel Xeon).", "HSE06 single point, 6 runs (80 atoms): 24 to 90 s each on 16 vCPUs (AMD EPYC, Intel Xeon)."]}